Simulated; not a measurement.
{"formula": "NaAt·2H2O", "space_group": "P-1", "property": "band gap", "method": {"name": "HSE06, without phonons or spin–orbit coupling, but for the values that name the coupling", "program": "dft", "known_error": "We have no test against measurement on compounds of Po or At, and in our tests on 56 of Tl, Pb or Bi, HSE06 without spin–orbit coupling missed the measured gap by 0.5 eV on average, and was usually too wide."}, "notes": ["HSE06's band edges were sought on its k-mesh, at points where the ground state's bands lie at or near their edges, and where its own levels pointed to a narrower gap. So a place that symmetry doesn't fix is usually taken from those bands, and is only rough.", "The change that spin–orbit coupling makes to the gap is from HSE06 made self-consistent with it.", "In our tests on 16 gaps under 4 eV, HSE06 with the coupling was 0.2 eV narrower than measured on average, and it can be 1 eV narrower in an ionic crystal.", "Coordinates of k are in the reciprocal axes of the conventional cell.", "The remaining notes are on the crystal's structure and ground state.", "Nearly all the compounds of At from which the hull is built are copies of like elements' compounds, so a missing competing phase is likelier than usual.", "Spin–orbit coupling, left out unless a result names it, is strong in At. In our r²SCAN tests it raised four astatides' formation energies by 0.2 eV per At atom, lowered KAtF₄'s by as much, and narrowed the astatides' gaps by up to 0.9 eV."], "structure": {"cell": {"a": 5.896, "b": 7.218, "c": 7.253, "alpha": 109.75, "beta": 98.62, "gamma": 114.21}, "sites": [["Na", "2i", 0.1834, 0.3642, 0.0162], ["O", "2i", 0.2136, 0.7147, 0.2092], ["O", "2i", 0.3828, 0.5139, 0.7954], ["H", "2i", 0.2016, 0.7527, 0.3484], ["H", "2i", 0.2925, 0.3934, 0.6539], ["H", "2i", 0.3792, 0.8409, 0.2274], ["H", "2i", 0.3455, 0.6314, 0.7875], ["At", "2i", 0.1276, 0.8741, 0.7198]], "relaxed_in": "r²SCAN+rVV10", "starting_structure": "a guess, made by putting other elements into another crystal's structure, with its cell estimated from like compounds, by learned potentials and a fit to DFT's volumes"}, "values": {"band_gap_eV": 3.99, "gap_type": "indirect", "valence_top_at": "near k = (−0.25, 0.53, 0.27)", "conduction_bottom_at": "Γ", "least_direct_gap_eV": 4.04, "least_direct_gap_at": "Γ", "band_gap_with_spin_orbit_eV": 3.27, "gap_type_with_spin_orbit": "direct, or nearly so", "least_direct_gap_with_spin_orbit_eV": 3.27}, "ground_state": {"method": "r²SCAN+rVV10", "program": "dft", "energy_above_hull_meV_per_atom": 0, "band_gap_eV": 3.46, "band_gap_with_spin_orbit_eV": 2.8, "magnetic_order": "none"}, "run_times": {"this_property": ["HSE06 single point with band energies, 2 runs (16 atoms): 13 s (18 k-points, bands at 1 k-point) and 33 s (36 k-points, bands at 7 k-points) on 16 vCPUs (AMD EPYC).", "HSE06+SOC single point with band energies (16 atoms, 18 k-points, bands at 1 k-point): 3.2 min on 16 vCPUs (AMD EPYC).", "Together these used 64 vCPU-minutes."]}}